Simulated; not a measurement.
{"material": "P6₃/mmc Er(0001) on I4/mmm Ca₄P₂O(001)", "family": "metals on semiconductors and insulators", "design": {"substrate": "Ca4P2O", "film": "Er", "fit": 1}, "method": "One abrupt interface between two stoichiometric slabs in vacuum, at 0 K, with the film strained to the substrate. Indices are on the axes of each space group's standard setting. Each crystal was relaxed beforehand in r²SCAN+rVV10 in VASP. The learned potential PET-MAD ranked its faces and endings, and with D3 chose the arrangement, and but for magnetic metals and some other magnets set the film's thinning and inner displacements and each slab's far face, which DFT holds as they are. r²SCAN+rVV10 in our DFT code (PAW, 480 eV, dipole correction) relaxed up to 6 Å on each side of the interface, and the same atoms of each slab alone, for up to three pairs of endings. The values are those of the pair with the highest work of separation less the cost of its two cuts, which is the potential's less what the bare slabs gain in DFT. Band edges are those of the unstrained bulk crystals in HSE06, plus any spin–orbit shift from r²SCAN in VASP, lined up by the atoms' potentials in each slab's middle, and followed to the interface along any field there.", "check_against_measurements": {"summary": "The barriers were compared with published measurements on 249 pairs, whatever face was measured and with a pair's two barriers related by its measured gap, and were 0.45 eV off for electrons and 0.53 for holes (root mean square), with the largest misses on wide gaps. Their differences between two substrates under one metal beat predicting none, though for electrons only narrowly without the gaps of over 5 eV, but those between two metals on one substrate didn't: they were 0.44 eV off against 0.38, though 70% of those measured at 0.2 eV or more had the right sign. The works were compared with those of 62 pairs, mostly from liquid drops on ceramics or glass and then raised by 28% (the median by which the solid metals' calculated surface energies exceed their liquids' measured surface tensions), and were 0.76 J/m² too high on average, most of all on nitrides, SiC and diamond, and their differences were worse than predicting none (1.04 against 0.54 J/m²). The dipole is unchecked. Where two metals' barriers were calculated to differ by 0.65 eV or more, the measured difference was typically a third of that, so a ranking of metals is the calculation's, and may not hold in real contacts. The 25 electron barriers that were calculated at 0.6 eV or less, with 1.5 eV or more for holes, were 0.5 eV too low on average. About a fifth of the library was added after this comparison: most of its magnets, ordered alloys and semimetals, every crystal of over 24 atoms, and those with Pr, Nd or a noble gas. Eleven electron barriers with those metals, seven of them Cr's, were then 0.77 eV off, or 0.43 without Cr on BN, which was 2.2 eV too low. Three more were stopped unfinished.", "properties": {"electron barrier": {"bar": "missed, with an error in a change of substrate of 0.63 eV, against a bar of 0.40 and 1.31 for predicting no change", "least_change_taken_as_resolved": "0.65 eV"}, "hole barrier": {"bar": "missed, with an error in a change of substrate of 0.80 eV, against a bar of 0.40 and 1.71 for predicting no change", "least_change_taken_as_resolved": "0.8 eV"}}, "failed": {"a barrier's change between two metals on one substrate": "an error of 0.44 eV, against a bar of 0.40 and 0.38 for predicting no change", "work of separation": "an error in a change of 1.04 J/m², against a bar of 0.45 and 0.54 for predicting no change"}}, "known_limit": "Against measurements of liquid metals on crystals with a gap, this method's works of separation did worse than predicting no change. They are those of ideal, clean faces, and can be many times the measured ones, above all on diamond, SiC and nitrides. Where our DFT code holds a lanthanide's 4f shell in the core, it uses pslibrary's PAW files with an added f projector. That projector was set by agreement with VASP, so a repeat in VASP isn't wholly independent. Our DFT code often warns that a k-mesh, which is shifted off Γ, lacks the crystal's symmetry. For 107 bulk crystals with that warning, the HSE06 gaps were within 0.1 eV of VASP's. Its effect on the slabs is untested.", "warnings": ["The 4f electrons of Er are held in the core, as for a trivalent atom, by pslibrary's PAW files with an added f projector that was set by agreement with VASP.", "Nothing tests how far the two crystals would react in time, or whether this interface could be grown. Other faces, endings or oxygen contents can give very different values."], "caution": "Some of these results are doubtful; see the notes after them.", "substrate": {"formula": "Ca4P2O", "space_group": "I4/mmm", "lattice_lengths_A": [4.483, 4.483, 15.008], "face": "(001)", "cells_in_the_ending": 1, "outer_planes_before_relaxing": "Ca, P at 0.6 Å, Ca₂O at 2.6 Å", "on_the_relaxed_bare_face": "each element's outermost atom lies at a depth of 0.0 Å for Ca, 0.4 Å for P and 2.5 Å for O", "hse06_gap_eV": 2.04, "r2scan_rvv10_gap_without_spin_orbit_coupling_eV": 1.58, "spin_orbit_coupling_included": false, "bare_ionisation_energy_eV": 3.95, "bare_electron_affinity_eV": 1.91}, "film": {"formula": "Er", "space_group": "P6_3/mmc", "lattice_lengths_A": [3.568, 3.568, 5.516], "face": "(0001)", "cells_in_the_ending": 1, "outer_planes_before_relaxing": "Er, Er at 2.8 Å", "note": "The lattice lengths are the unstrained crystal's, and the bare levels the strained film's.", "bare_work_function_eV": 3.36}, "fit": "9 cells of Er(0001) on 5 of Ca₄P₂O(001), with [1-100] along [1-10], in 100.5 Å² and 150 atoms; the film is strained by +2.6% and −1.3% in the plane and −0.5% along its normal", "values": {"electron_barrier_eV": -0.04, "hole_barrier_eV": 2.08, "work_of_separation_J_per_m2": 1.12, "shortest_distance_across_A": 2.95, "interface_dipole_eV": 1.5}, "standard_errors": {"electron_barrier_eV": 0.2, "hole_barrier_eV": 0.2, "interface_dipole_eV": 0.2}, "definitions": {"electron_barrier_eV": "The substrate's conduction edge less the Fermi level.", "hole_barrier_eV": "The Fermi level less the substrate's valence edge.", "work_of_separation_J_per_m2": "The energy to part the interface into two relaxed slabs, with the film still strained.", "shortest_distance_across_A": "The shortest distance between an atom of the substrate and one of the film.", "interface_dipole_eV": "How far joining raises the film's levels against the substrate's, from where a common vacuum level puts them.", "standard_errors": "Rough allowances for tied endings, a field in a slab, charge in r²SCAN's bands or a semimetal's gap on the k-mesh. They aren't statistical, and leave out the method's own error."}, "search": ["the learned potential PET-MAD, with D3's dispersion, relaxed 32 placings, and has a work of separation of 1.21 J/m² for this one", "Ca₄P₂O ends, before relaxing and in one cell of its face, in Ca, P at 0.6 Å, Ca₂O at 2.6 Å", "Er ends, before relaxing and in one cell of its face, in Er, Er at 2.8 Å", "the potential has no spin, and was given Y in place of Er"], "other_endings": [], "bonding": "shortest distance across 2.95 Å (Er–P, the film's atom first); contacts within 1.17 times their covalent radii and 0.7 Å of both atoms' shortest: Er–P 4.0 per nm² at 2.95–3.11 Å, Er–Ca 14.9 per nm² at 3.28–3.93 Å", "structure": {"cell_A": [[4.483, 4.483, 0.0], [-13.449, 8.966, 0.0], [0.0, 0.0, 48.0]], "symbols": "Ca P Ca Ca O P Ca Ca P Ca Ca O P Ca Ca P Ca Ca O P Ca Ca P Ca Ca O P Ca Ca P Ca Ca O P Ca Ca P Ca Ca O P Ca Ca P Ca Ca O P Ca Ca P Ca Ca O P Ca Ca P Ca Ca O P Ca Ca P Ca Ca O P Ca Ca P Ca Ca O P Ca Ca P Ca Ca O P Ca Ca P Ca Ca O P Ca Ca P Ca Ca O P Ca Ca P Ca Ca O P Ca Er Er Er Er Er Er Er Er Er Er Er Er Er Er Er Er Er Er Er Er Er Er Er Er Er Er Er Er Er Er Er Er Er Er Er Er Er Er Er Er Er Er Er Er Er", "substrate_atoms": 105, "positions_from_the_learned_potential_A": [[-8.96, 8.97, 7.04], [-6.73, 11.21, 7.49], [-6.73, 8.96, 9.55], [-8.97, 11.21, 9.56], [-8.97, 8.96, 9.51], [-6.72, 11.21, 11.61], [-8.97, 8.97, 12.17], [-6.72, 11.21, 14.47], [-8.97, 8.97, 15.03], [-8.97, 11.21, 17.07], [-6.72, 8.97, 17.07], [-6.72, 11.21, 17.07], [-8.97, 8.97, 19.12], [-6.72, 11.21, 19.68], [-8.97, 8.97, 21.98], [-6.72, 11.21, 22.54], [-6.72, 8.94, 24.53], [-8.97, 11.21, 24.51], [-8.97, 8.96, 24.56], [-6.75, 11.18, 26.77], [-8.95, 9.01, 26.96], [-4.48, 4.49, 7.04], [-2.25, 6.72, 7.49], [-2.24, 4.48, 9.55], [-4.49, 6.72, 9.56], [-4.48, 4.48, 9.51], [-2.24, 6.72, 11.61], [-4.48, 4.48, 12.17], [-2.24, 6.72, 14.47], [-4.48, 4.48, 15.03], [-4.48, 6.72, 17.07], [-2.24, 4.48, 17.07], [-2.24, 6.72, 17.07], [-4.48, 4.48, 19.12], [-2.24, 6.72, 19.68], [-4.48, 4.48, 21.98], [-2.24, 6.72, 22.54], [-2.24, 4.45, 24.55], [-4.44, 6.73, 24.55], [-4.48, 4.48, 24.58], [-2.24, 6.72, 26.77], [-4.51, 4.49, 26.98], [-4.48, 8.97, 7.04], [-6.73, 6.72, 7.49], [-2.24, 8.96, 9.55], [-8.97, 6.72, 9.56], [-4.48, 8.96, 9.51], [-6.72, 6.72, 11.61], [-4.48, 8.97, 12.17], [-6.72, 6.72, 14.47], [-4.48, 8.97, 15.03], [-8.97, 6.72, 17.07], [-2.24, 8.97, 17.07], [-6.72, 6.72, 17.07], [-4.48, 8.97, 19.12], [-6.72, 6.72, 19.68], [-4.48, 8.97, 21.98], [-6.72, 6.72, 22.54], [-6.72, 4.52, 24.53], [-8.98, 6.73, 24.53], [-4.48, 8.97, 24.57], [-6.68, 6.74, 26.72], [-4.52, 9.0, 26.96], [0.0, 0.01, 7.04], [2.24, 2.24, 7.49], [-11.21, 8.96, 9.55], [-0.0, 2.24, 9.56], [-8.97, 13.45, 9.51], [2.24, 2.24, 11.61], [4.48, 4.48, 12.17], [2.24, 2.24, 14.47], [0.0, 0.0, 15.03], [-0.0, 2.24, 17.07], [-11.21, 8.97, 17.07], [2.24, 2.24, 17.07], [0.0, 0.0, 19.12], [2.24, 2.24, 19.68], [0.0, 0.0, 21.98], [2.24, 2.24, 22.54], [-11.2, 8.97, 24.52], [0.02, 2.24, 24.52], [-13.44, 8.97, 24.57], [2.25, 2.28, 26.7], [-8.94, 13.39, 26.96], [0.0, 4.49, 7.04], [-2.25, 2.24, 7.49], [2.24, 4.48, 9.55], [-0.0, 6.72, 9.56], [-0.0, 4.48, 9.51], [-2.24, 2.24, 11.61], [-0.0, 4.48, 12.17], [-2.24, 2.24, 14.47], [-0.0, 4.48, 15.03], [-0.0, 6.72, 17.07], [2.24, 4.48, 17.07], [-2.24, 2.24, 17.07], [-0.0, 4.48, 19.12], [-2.24, 2.24, 19.68], [0.0, 4.48, 21.98], [-2.24, 2.24, 22.54], [2.24, 4.51, 24.55], [-0.04, 6.72, 24.56], [-0.0, 4.47, 24.58], [-2.27, 2.24, 26.79], [0.02, 4.43, 26.98], [-8.9, 11.41, 40.96], [-6.88, 10.96, 38.2], [-8.9, 11.43, 35.32], [-6.93, 10.91, 32.51], [-8.89, 11.32, 29.68], [2.05, 4.94, 40.96], [4.08, 4.48, 38.2], [2.06, 4.96, 35.32], [4.1, 4.49, 32.38], [2.21, 5.07, 29.54], [1.06, 1.45, 40.96], [-10.37, 9.96, 38.2], [1.06, 1.47, 35.32], [-10.39, 9.96, 32.45], [1.24, 1.67, 29.52], [-0.44, 7.43, 40.96], [-2.9, 2.49, 38.2], [-0.43, 7.45, 35.32], [-2.9, 2.43, 32.49], [-0.5, 7.07, 29.65], [-1.43, 3.94, 40.96], [0.59, 3.48, 38.2], [-1.43, 3.96, 35.32], [0.57, 3.52, 32.35], [-1.8, 3.86, 29.68], [-7.41, 5.44, 40.96], [-5.39, 4.98, 38.2], [-7.41, 5.45, 35.32], [-5.34, 4.96, 32.34], [-7.18, 5.61, 29.51], [-3.92, 6.43, 40.96], [-1.9, 5.98, 38.2], [-3.92, 6.45, 35.32], [-1.95, 5.98, 32.48], [-3.79, 6.63, 29.53], [-9.9, 7.93, 40.96], [-7.88, 7.47, 38.2], [-9.9, 7.94, 35.32], [-7.87, 7.44, 32.46], [-10.08, 7.69, 29.74], [-6.41, 8.92, 40.96], [-4.39, 8.47, 38.2], [-6.41, 8.94, 35.32], [-4.39, 8.51, 32.37], [-6.59, 8.91, 29.67]], "relaxed_positions_A": [[-8.96, 8.97, 7.04], [-6.73, 11.21, 7.49], [-6.73, 8.96, 9.55], [-8.97, 11.21, 9.56], [-8.97, 8.96, 9.51], [-6.72, 11.21, 11.61], [-8.97, 8.97, 12.17], [-6.72, 11.21, 14.47], [-8.97, 8.97, 15.03], [-8.97, 11.21, 17.07], [-6.72, 8.97, 17.07], [-6.72, 11.21, 17.07], [-8.97, 8.97, 19.12], [-6.72, 11.21, 19.68], [-8.97, 8.97, 21.98], [-6.72, 11.21, 22.54], [-6.74, 8.93, 24.54], [-8.99, 11.19, 24.54], [-8.98, 8.95, 24.5], [-6.78, 11.16, 26.71], [-9.0, 8.94, 27.04], [-4.48, 4.49, 7.04], [-2.25, 6.72, 7.49], [-2.24, 4.48, 9.55], [-4.49, 6.72, 9.56], [-4.48, 4.48, 9.51], [-2.24, 6.72, 11.61], [-4.48, 4.48, 12.17], [-2.24, 6.72, 14.47], [-4.48, 4.48, 15.03], [-4.48, 6.72, 17.07], [-2.24, 4.48, 17.07], [-2.24, 6.72, 17.07], [-4.48, 4.48, 19.12], [-2.24, 6.72, 19.68], [-4.48, 4.48, 21.98], [-2.24, 6.72, 22.54], [-2.26, 4.41, 24.56], [-4.44, 6.72, 24.58], [-4.49, 4.47, 24.55], [-2.28, 6.72, 26.72], [-4.49, 4.42, 27.06], [-4.48, 8.97, 7.04], [-6.73, 6.72, 7.49], [-2.24, 8.96, 9.55], [-8.97, 6.72, 9.56], [-4.48, 8.96, 9.51], [-6.72, 6.72, 11.61], [-4.48, 8.97, 12.17], [-6.72, 6.72, 14.47], [-4.48, 8.97, 15.03], [-8.97, 6.72, 17.07], [-2.24, 8.97, 17.07], [-6.72, 6.72, 17.07], [-4.48, 8.97, 19.12], [-6.72, 6.72, 19.68], [-4.48, 8.97, 21.98], [-6.72, 6.72, 22.54], [-6.73, 4.52, 24.56], [-9.0, 6.72, 24.53], [-4.49, 8.97, 24.53], [-6.7, 6.72, 26.67], [-4.58, 9.02, 26.99], [0.0, 0.01, 7.04], [2.24, 2.24, 7.49], [-11.21, 8.96, 9.55], [-0.0, 2.24, 9.56], [-8.97, 13.45, 9.51], [2.24, 2.24, 11.61], [4.48, 4.48, 12.17], [2.24, 2.24, 14.47], [0.0, 0.0, 15.03], [0.0, 2.24, 17.07], [-11.21, 8.97, 17.07], [2.24, 2.24, 17.07], [0.0, 0.0, 19.12], [2.24, 2.24, 19.68], [0.0, 0.0, 21.98], [2.24, 2.24, 22.54], [-11.21, 8.95, 24.53], [0.03, 2.24, 24.55], [-13.45, 8.96, 24.52], [2.24, 2.26, 26.66], [-8.93, 13.36, 26.97], [0.0, 4.49, 7.04], [-2.25, 2.24, 7.49], [2.24, 4.48, 9.55], [-0.0, 6.72, 9.56], [-0.0, 4.48, 9.51], [-2.24, 2.24, 11.61], [0.0, 4.48, 12.17], [-2.24, 2.24, 14.47], [0.0, 4.48, 15.03], [0.0, 6.72, 17.07], [2.24, 4.48, 17.07], [-2.24, 2.24, 17.07], [0.0, 4.48, 19.12], [-2.24, 2.24, 19.68], [0.0, 4.48, 21.98], [-2.24, 2.24, 22.54], [2.23, 4.52, 24.57], [-0.07, 6.71, 24.56], [-0.02, 4.47, 24.54], [-2.26, 2.19, 26.73], [-0.06, 4.46, 27.06], [-8.82, 11.49, 40.78], [-6.79, 11.03, 38.02], [-8.81, 11.51, 35.14], [-6.86, 10.98, 32.47], [-8.8, 11.34, 29.73], [2.14, 5.01, 40.78], [4.16, 4.56, 38.02], [2.14, 5.03, 35.14], [4.23, 4.59, 32.26], [2.35, 5.25, 29.5], [1.15, 1.53, 40.78], [-10.28, 10.04, 38.02], [1.15, 1.55, 35.14], [-10.3, 10.08, 32.44], [1.39, 1.79, 29.44], [-0.35, 7.5, 40.78], [-2.81, 2.56, 38.02], [-0.35, 7.52, 35.14], [-2.8, 2.49, 32.49], [-0.38, 7.06, 29.87], [-1.34, 4.02, 40.78], [0.68, 3.56, 38.02], [-1.34, 4.04, 35.14], [0.66, 3.66, 32.24], [-1.81, 4.01, 29.9], [-7.32, 5.51, 40.78], [-5.3, 5.05, 38.02], [-7.32, 5.53, 35.14], [-5.19, 5.04, 32.21], [-7.06, 5.77, 29.44], [-3.84, 6.51, 40.78], [-1.81, 6.05, 38.02], [-3.83, 6.53, 35.14], [-1.89, 6.09, 32.5], [-3.6, 6.77, 29.47], [-9.81, 8.0, 40.78], [-7.79, 7.54, 38.02], [-9.81, 8.02, 35.14], [-7.74, 7.51, 32.47], [-9.94, 7.82, 29.97], [-6.33, 9.0, 40.78], [-4.3, 8.54, 38.02], [-6.32, 9.02, 35.14], [-4.29, 8.63, 32.23], [-6.58, 9.0, 29.76]], "largest_force_eV_per_A": 0.071}, "notes_on_the_results": {"warnings": ["The Fermi level has reached r²SCAN's own conduction band, whose carriers hold it back, so the barriers are less sure. The edges are read just behind the relaxed atoms.", "A negative barrier's size isn't reliable, since the edges were corrected after the charge had settled, and the k-mesh misses the band's extremum. It means that there is little or no barrier, and that the other is about the gap."]}, "run_times": ["structure search with the learned potential PET-MAD and D3 (150 atoms): 208 s on 16 vCPUs (AMD EPYC).", "r²SCAN+rVV10 potentials and edges of a bulk crystal in our DFT code (7 atoms): 5 s on 16 vCPUs (AMD EPYC).", "HSE06 band edges of a bulk crystal in our DFT code (7 atoms): 6 s on 16 vCPUs (AMD EPYC).", "r²SCAN+rVV10 relaxation of a slab in our DFT code, 3 runs (45 to 150 atoms): 99 to 3,080 s each on 16 vCPUs (AMD EPYC, Intel Xeon).", "r²SCAN+rVV10 single point of a slab in our DFT code, 3 runs (45 to 150 atoms): 83 to 864 s each on 16 vCPUs (Intel Xeon)."]}